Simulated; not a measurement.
{"formula": "ZrPt5Sb", "space_group": "P4/mmm", "property": "Bader charges", "method": {"name": "r²SCAN, with Bader's analysis of the density", "program": "our DFT code", "known_error": "In our tests on over 100 crystals, our DFT code's and VASP's mean charges of an element differed by 0.01 e in the median, and by about 0.3 e at most, in perchlorates, where our DFT code's match a calculation with all the electrons."}, "notes": ["A Bader charge is not an oxidation state: in a salt it's usually smaller, and in an alloy it also counts how the atoms share the space.", "Our own script averages the atoms' charges, and gives any maximum of the density on a bond between two like atoms of a non-metal or metalloid to those atoms.", "Electrons between the atoms, as in an electride, count as an atom's unless the density has a maximum there.", "The values leave out spin–orbit coupling."], "values": {"mean_charges_e": {"Zr": 1.98, "Pt": -0.57, "Sb": 0.86}, "mean_basin_volumes_Å3": {"Zr": 11.3, "Pt": 19.0, "Sb": 17.6}}, "structure": {"cell": {"a": 4.02, "c": 7.676}, "sites": [["Zr", "1a", 0, 0, 0], ["Pt", "1c", 0.5, 0.5, 0], ["Pt", "4i", 0, 0.5, 0.2603], ["Sb", "1d", 0.5, 0.5, 0.5]], "relaxed_in": "r²SCAN", "starting_structure": "a guess, made by putting other elements into another crystal's structure, and relaxing or resizing it with learned potentials"}, "ground_state": {"method": "r²SCAN", "program": "our DFT code", "energy_above_hull_meV_per_atom": 12, "magnetic_order": "none"}, "run_times": {"this_property": ["Our DFT code, r²SCAN single point with Bader charges (7 atoms, 720 k-points): 20 s on 4 vCPUs (AMD EPYC)."]}}